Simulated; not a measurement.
{"material": "Pnma YAlO₃(100) on Cmcm NaAlF₄(010)", "family": "junctions of semiconductors and insulators", "design": {"substrate": "NaAlF4", "film": "YAlO3", "fit": 1}, "method": "One abrupt interface between two stoichiometric slabs in vacuum, at 0 K, with the film strained to the substrate. Indices are on the axes of each space group's standard setting. Each crystal was relaxed beforehand in r²SCAN+rVV10 in VASP. The learned potential PET-MAD ranked its faces and endings, and with D3 chose the arrangement, and but for magnetic metals and some other magnets set the film's thinning and inner displacements and each slab's far face, which DFT holds as they are. r²SCAN+rVV10 in our DFT code (PAW, 480 eV, dipole correction) relaxed up to 6 Å on each side of the interface, and the same atoms of each slab alone, for up to three pairs of endings. The values are those of the pair with the highest work of separation less the cost of its two cuts, which is the potential's less what the bare slabs gain in DFT. Band edges are those of the unstrained bulk crystals in HSE06, plus any spin–orbit shift from r²SCAN in VASP, lined up by the atoms' potentials in each slab's middle, and followed to the interface along any field there.", "check_against_measurements": {"summary": "The valence offsets were compared with published measurements on 103 pairs, whatever face was measured, and the conduction offsets on 40, many of them derived from measured gaps. They were 0.91 and 0.93 eV off (root mean square). Half of the valence offsets were within 0.38 eV, but 19 missed by over 1 eV, and the worst by 3.9 eV. Sorted afterwards, those with a face that is said to be made neutral by a partly filled plane, or with a warning of a field, did no better than predicting no change, and those with a gap of over 6 eV were about 1.2 eV off. The work and the dipole are unchecked. About a fifth of the library was added after this comparison: most of its magnets, ordered alloys and semimetals, every crystal of over 24 atoms, and those with Pr, Nd or a noble gas.", "properties": {"valence offset": {"bar": "missed, with a mean error in a change of 0.92 eV, against a bar of 0.35 and 1.76 for predicting no change", "least_change_taken_as_resolved": "0.95 eV"}, "conduction offset": {"bar": "missed, with a mean error in a change of 0.70 eV, against a bar of 0.35 and 1.42 for predicting no change", "least_change_taken_as_resolved": "0.95 eV"}}}, "known_limit": "Our DFT code often warns that a k-mesh, which is shifted off Γ, lacks the crystal's symmetry. For 107 bulk crystals with that warning, the HSE06 gaps were within 0.1 eV of VASP's. Its effect on the slabs is untested.", "warnings": ["Nothing tests how far the two crystals would react in time, or whether this interface could be grown. Other faces, endings or oxygen contents can give very different values."], "substrate": {"formula": "NaAlF4", "space_group": "Cmcm", "lattice_lengths_A": [3.606, 14.765, 5.215], "face": "(010)", "cells_in_the_ending": 1, "outer_planes_before_relaxing": "Na, F₂ at 0.4 Å, AlF at 1.6 Å, F₂ at 2.9 Å", "on_the_relaxed_bare_face": "each element's outermost atom lies at a depth of 0.0 Å for Na, 0.0 Å for F and 1.2 Å for Al", "hse06_gap_eV": 9.29, "r2scan_rvv10_gap_without_spin_orbit_coupling_eV": 7.71, "spin_orbit_coupling_included": false, "bare_ionisation_energy_eV": 9.63, "bare_electron_affinity_eV": 0.34}, "film": {"formula": "YAlO3", "space_group": "Pnma", "lattice_lengths_A": [5.308, 7.359, 5.168], "face": "(100)", "cells_in_the_ending": 1, "outer_planes_before_relaxing": "O₂, YAl₂O at 1.0 Å, YO at 1.3 Å, O₂ at 2.2 Å", "on_the_relaxed_bare_face": "each element's outermost atom lies at a depth of 0.0 Å for O, 0.7 Å for Y and 1.0 Å for Al", "note": "The lattice lengths are the unstrained crystal's, and the bare levels the strained film's.", "hse06_gap_eV": 7.36, "r2scan_rvv10_gap_without_spin_orbit_coupling_eV": 6.24, "spin_orbit_coupling_included": true, "bare_ionisation_energy_eV": 7.99, "bare_electron_affinity_eV": 0.63}, "fit": "1 cell of YAlO₃(100) on 2 of NaAlF₄(010), with [001] along [001], in 37.6 Å² and 142 atoms; the film is strained by +0.9% and −2.0% in the plane and +0.6% along its normal", "values": {"valence_offset_eV": 3.19, "conduction_offset_eV": 1.26, "work_of_separation_J_per_m2": 0.8, "shortest_distance_across_A": 2.2, "interface_dipole_eV": 1.56, "alignment": "staggered (type II), with the lower conduction edge in NaAlF₄ and the higher valence edge in YAlO₃"}, "standard_errors": {}, "definitions": {"valence_offset_eV": "The film's valence edge less the substrate's.", "conduction_offset_eV": "The film's conduction edge less the substrate's.", "work_of_separation_J_per_m2": "The energy to part the interface into two relaxed slabs, with the film still strained.", "shortest_distance_across_A": "The shortest distance between an atom of the substrate and one of the film.", "interface_dipole_eV": "How far joining raises the film's levels against the substrate's, from where a common vacuum level puts them."}, "search": ["the learned potential PET-MAD, with D3's dispersion, relaxed 32 placings, and has a work of separation of 0.91 J/m² for this one", "NaAlF₄ ends, before relaxing and in one cell of its face, in Na, F₂ at 0.4 Å, AlF at 1.6 Å, F₂ at 2.9 Å", "YAlO₃ ends, before relaxing and in one cell of its face, in O₂, YAl₂O at 1.0 Å, YO at 1.3 Å, O₂ at 2.2 Å"], "other_endings": [], "bonding": "shortest distance across 2.20 Å (O–Na, the film's atom first); contacts within 1.17 times their covalent radii and 0.7 Å of both atoms' shortest: O–Na 5.3 per nm² at 2.20–2.21 Å, Y–F 2.7 per nm² at 2.42 Å", "structure": {"cell_A": [[0.0, 5.215, 0.0], [-7.213, 0.0, 0.0], [0.0, 0.0, 53.76]], "symbols": "Na F F Al F F F F Al F F Na Na F F Al F F F F Al F F Na Na F F Al F F F F Al F F Na Na F F Al F F F F Al F F Na Na F F Al F F F F Al F F Na Na F F Al F F F F Al F F Na O O Y O Al Al O Y O O O O Y O Al Al O Y O O O O Y O Al Al O Y O O O O Y O Al Al O Y O O O O Y O Al Al O Y O O O O Y O Al Al O Y O O O O Y O Al Al O Y O O", "substrate_atoms": 72, "positions_from_the_learned_potential_A": [[-1.81, 3.92, 7.0], [-3.61, 0.04, 7.01], [-3.61, 2.58, 7.02], [-0.0, 1.3, 8.23], [-1.8, 1.3, 8.32], [-3.61, 2.6, 9.53], [-3.61, 5.21, 9.52], [-1.8, 3.91, 10.73], [-3.61, 3.91, 10.8], [-3.61, 5.16, 12.06], [-3.61, 2.67, 12.06], [-1.8, 1.3, 12.42], [-3.61, 3.91, 14.03], [-1.8, 0.06, 14.38], [-1.8, 2.55, 14.38], [-1.8, 1.3, 15.65], [-3.61, 1.3, 15.71], [-1.8, 2.61, 16.92], [-1.8, 0.0, 16.92], [-3.61, 3.91, 18.12], [-1.8, 3.91, 18.18], [-1.8, 5.16, 19.45], [-1.8, 2.67, 19.45], [-3.61, 1.3, 19.8], [-1.8, 3.91, 21.41], [-3.61, 0.06, 21.77], [-3.61, 2.55, 21.77], [-7.21, 1.29, 23.03], [-1.8, 1.23, 23.13], [-3.52, 2.51, 24.38], [-3.72, 5.1, 24.18], [-1.78, 4.04, 25.46], [-3.6, 3.93, 25.57], [-7.13, 0.12, 26.66], [-0.09, 2.86, 27.05], [-1.87, 1.3, 26.67], [-5.41, 3.92, 7.0], [-0.0, 0.04, 7.01], [-0.0, 2.58, 7.02], [-3.61, 1.3, 8.23], [-5.41, 1.3, 8.32], [-0.0, 2.6, 9.53], [-0.0, 5.21, 9.52], [-5.41, 3.91, 10.73], [-7.21, 3.91, 10.8], [-7.21, 5.16, 12.06], [-7.21, 2.67, 12.06], [-5.41, 1.3, 12.42], [-7.21, 3.91, 14.03], [-5.41, 0.06, 14.38], [-5.41, 2.55, 14.38], [-5.41, 1.3, 15.65], [-7.21, 1.3, 15.71], [-5.41, 2.61, 16.92], [-5.41, 0.0, 16.92], [-7.21, 3.91, 18.12], [-5.41, 3.91, 18.18], [-5.41, 5.16, 19.45], [-5.41, 2.67, 19.45], [-7.21, 1.3, 19.8], [-5.41, 3.91, 21.41], [-7.21, 0.06, 21.77], [-7.21, 2.55, 21.77], [-3.61, 1.29, 23.02], [-5.41, 1.41, 23.12], [-0.08, 2.47, 24.47], [-7.09, 5.09, 24.19], [-5.42, 3.7, 25.54], [-7.2, 3.96, 25.6], [-3.69, 0.09, 26.61], [-3.5, 2.8, 26.88], [-5.33, 1.47, 26.67], [-5.55, 3.4, 46.76], [-1.69, 3.4, 46.75], [-3.62, 2.6, 46.09], [-0.01, 0.3, 46.08], [-1.72, 4.94, 45.77], [-5.52, 4.94, 45.77], [-3.62, 4.86, 45.85], [-0.01, 2.47, 45.66], [-5.14, 1.37, 44.78], [-2.11, 1.37, 44.77], [-5.73, 4.03, 44.2], [-1.52, 4.03, 44.2], [-3.62, 5.19, 43.48], [-0.01, 2.03, 43.29], [-1.8, 2.47, 43.18], [-5.44, 2.47, 43.18], [-3.62, 2.9, 43.1], [-0.01, 5.04, 42.85], [-5.1, 0.96, 42.05], [-2.14, 0.96, 42.05], [-5.74, 3.55, 41.59], [-1.5, 3.55, 41.59], [-3.62, 2.43, 40.77], [-0.01, 0.31, 40.6], [-1.82, 5.08, 40.49], [-5.42, 5.08, 40.49], [-3.62, 4.64, 40.37], [-0.02, 2.53, 40.2], [-5.11, 1.4, 39.38], [-2.14, 1.4, 39.38], [-5.74, 4.01, 38.92], [-1.5, 4.0, 38.92], [-3.62, 5.14, 38.1], [-0.01, 2.04, 37.93], [-1.82, 2.48, 37.82], [-5.42, 2.48, 37.82], [-3.62, 2.92, 37.7], [-0.01, 5.03, 37.53], [-5.11, 0.95, 36.71], [-2.14, 0.95, 36.71], [-5.74, 3.55, 36.25], [-1.5, 3.55, 36.25], [-3.62, 2.43, 35.43], [-0.01, 0.31, 35.26], [-1.82, 5.08, 35.15], [-5.42, 5.08, 35.15], [-3.62, 4.64, 35.03], [-0.02, 2.53, 34.86], [-5.11, 1.42, 34.07], [-2.13, 1.42, 34.07], [-5.74, 4.01, 33.57], [-1.51, 4.01, 33.57], [-3.62, 5.13, 32.8], [-0.02, 2.05, 32.58], [-1.83, 2.48, 32.45], [-5.42, 2.48, 32.45], [-3.62, 2.92, 32.32], [-0.01, 5.0, 32.16], [-5.13, 0.91, 31.47], [-2.11, 0.91, 31.47], [-5.74, 3.56, 30.82], [-1.51, 3.56, 30.82], [-3.62, 2.49, 29.96], [-0.01, 0.15, 29.83], [-1.9, 0.0, 29.92], [-5.34, 0.01, 29.91], [-3.62, 4.66, 29.63], [-0.02, 2.41, 29.38], [-5.28, 1.52, 28.88], [-1.97, 1.49, 28.89]], "relaxed_positions_A": [[-1.81, 3.92, 7.0], [-3.61, 0.04, 7.01], [-3.61, 2.58, 7.02], [-0.0, 1.3, 8.23], [-1.8, 1.3, 8.32], [-3.61, 2.6, 9.53], [-3.61, 5.21, 9.52], [-1.8, 3.91, 10.73], [-3.61, 3.91, 10.8], [-3.61, 5.16, 12.06], [-3.61, 2.67, 12.06], [-1.8, 1.3, 12.42], [-3.61, 3.91, 14.03], [-1.8, 0.06, 14.38], [-1.8, 2.55, 14.38], [-1.8, 1.3, 15.65], [-3.61, 1.3, 15.71], [-1.8, 2.61, 16.92], [-1.8, 0.0, 16.92], [-3.61, 3.91, 18.12], [-1.8, 3.91, 18.18], [-1.8, 5.16, 19.45], [-1.8, 2.67, 19.45], [-3.61, 1.3, 19.8], [-1.8, 3.91, 21.41], [-3.61, 0.06, 21.77], [-3.61, 2.55, 21.77], [-7.21, 1.29, 23.04], [-1.8, 1.23, 23.11], [-3.52, 2.51, 24.37], [-3.72, 5.09, 24.17], [-1.78, 4.05, 25.46], [-3.6, 3.93, 25.57], [-7.12, 0.14, 26.64], [-0.09, 2.88, 27.07], [-1.87, 1.29, 26.74], [-5.41, 3.92, 7.0], [-0.0, 0.04, 7.01], [-0.0, 2.58, 7.02], [-3.61, 1.3, 8.23], [-5.41, 1.3, 8.32], [-0.0, 2.6, 9.53], [-0.0, 5.21, 9.52], [-5.41, 3.91, 10.73], [-7.21, 3.91, 10.8], [-7.21, 5.16, 12.06], [-7.21, 2.67, 12.06], [-5.41, 1.3, 12.42], [-7.21, 3.91, 14.03], [-5.41, 0.06, 14.38], [-5.41, 2.55, 14.38], [-5.41, 1.3, 15.65], [-7.21, 1.3, 15.71], [-5.41, 2.61, 16.92], [-5.41, 0.0, 16.92], [-7.21, 3.91, 18.12], [-5.41, 3.91, 18.18], [-5.41, 5.16, 19.45], [-5.41, 2.67, 19.45], [-7.21, 1.3, 19.8], [-5.41, 3.91, 21.41], [-7.21, 0.06, 21.77], [-7.21, 2.55, 21.77], [-3.61, 1.29, 23.03], [-5.41, 1.41, 23.11], [-0.09, 2.47, 24.47], [-7.09, 5.08, 24.18], [-5.42, 3.69, 25.53], [-7.2, 3.95, 25.6], [-3.7, 0.09, 26.6], [-3.49, 2.8, 26.87], [-5.32, 1.49, 26.73], [-5.55, 3.4, 46.81], [-1.69, 3.4, 46.81], [-3.62, 2.6, 46.15], [-0.01, 0.3, 46.14], [-1.73, 4.94, 45.82], [-5.52, 4.94, 45.82], [-3.62, 4.87, 45.91], [-0.01, 2.48, 45.71], [-5.14, 1.37, 44.83], [-2.11, 1.37, 44.83], [-5.73, 4.03, 44.25], [-1.52, 4.03, 44.25], [-3.62, 5.2, 43.54], [-0.01, 2.03, 43.35], [-1.8, 2.47, 43.24], [-5.44, 2.47, 43.24], [-3.62, 2.91, 43.15], [-0.01, 5.04, 42.9], [-5.1, 0.96, 42.11], [-2.14, 0.96, 42.11], [-5.74, 3.56, 41.65], [-1.5, 3.56, 41.65], [-3.62, 2.43, 40.83], [-0.02, 0.31, 40.66], [-1.82, 5.09, 40.54], [-5.42, 5.09, 40.54], [-3.62, 4.65, 40.43], [-0.02, 2.53, 40.26], [-5.11, 1.4, 39.44], [-2.14, 1.4, 39.44], [-5.74, 4.01, 38.98], [-1.5, 4.01, 38.98], [-3.62, 5.14, 38.16], [-0.01, 2.04, 37.99], [-1.82, 2.48, 37.87], [-5.42, 2.48, 37.87], [-3.62, 2.92, 37.76], [-0.01, 5.03, 37.59], [-5.11, 0.95, 36.77], [-2.14, 0.95, 36.77], [-5.74, 3.56, 36.3], [-1.5, 3.56, 36.31], [-3.62, 2.43, 35.49], [-0.02, 0.31, 35.32], [-1.82, 5.09, 35.2], [-5.42, 5.09, 35.2], [-3.62, 4.65, 35.08], [-0.02, 2.53, 34.91], [-5.11, 1.42, 34.11], [-2.13, 1.42, 34.11], [-5.74, 4.01, 33.62], [-1.5, 4.01, 33.62], [-3.62, 5.13, 32.86], [-0.02, 2.06, 32.61], [-1.83, 2.48, 32.51], [-5.42, 2.48, 32.5], [-3.62, 2.93, 32.38], [-0.01, 5.0, 32.21], [-5.12, 0.92, 31.51], [-2.12, 0.92, 31.51], [-5.73, 3.57, 30.87], [-1.52, 3.56, 30.87], [-3.62, 2.5, 30.03], [-0.01, 0.14, 29.87], [-1.91, 0.01, 29.97], [-5.34, 0.02, 29.96], [-3.62, 4.66, 29.66], [-0.02, 2.41, 29.44], [-5.28, 1.52, 28.93], [-1.96, 1.5, 28.94]], "largest_force_eV_per_A": 0.076}, "run_times": ["structure search with the learned potential PET-MAD and D3 (142 atoms): 469 s on 16 vCPUs (AMD EPYC).", "r²SCAN+rVV10 potentials and edges of a bulk crystal in our DFT code, 2 runs (12 to 20 atoms): 8 to 11 s each on 16 vCPUs (AMD EPYC, Intel Xeon).", "HSE06 band edges of a bulk crystal in our DFT code, 2 runs (12 to 20 atoms): 6 to 8 s each on 16 vCPUs (AMD EPYC).", "r²SCAN+rVV10 relaxation of a slab in our DFT code, 3 runs (70 to 142 atoms): 32 to 344 s each on 16 vCPUs (Intel Xeon).", "r²SCAN+rVV10 single point of a slab in our DFT code, 3 runs (70 to 142 atoms): 31 to 165 s each on 16 vCPUs (Intel Xeon)."]}